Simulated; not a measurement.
{"title": "Zn dissolved in Ta₂AlC", "series": ["Guests in Ta₂AlC, between the sites", "Guests in Ta₂AlC, on the Al site", "Guests in Ta₂AlC, on the C site", "Guests in Ta₂AlC, on the Ta site", "Zn in conducting carbides, between the sites", "Zn in conducting carbides, on a metal's site", "Zn in conducting carbides, on a non-metal's site"], "method": "Plane-wave PAW DFT in our DFT code, in a neutral periodic cell of the ideal crystal, of fixed size, at 0 K, with no zero-point energy or spin–orbit coupling. The learned potential PET-OMat-S 1.0 proposed starting structures, and gives none of the values. r²SCAN relaxed them with quicker settings: a 2×2×2 k-mesh, a smearing of 0.2 eV, coarser grids, larger cores for a host's late metals, and plane waves that fade out around 390 eV. r²SCAN's energies are single points at those structures, on a 6×6×5 mesh (interpolated from a coarser one) with that cutoff at 390 eV and a search for lower electronic and magnetic states, and are extrapolated from a smearing of 0.1 eV to none. PBEsol, RPBE and optB86b-vdW gave single points on the coarse mesh, with spin only where r²SCAN has moments and with those structures stretched to each one's own lattice, and take r²SCAN's correction for the mesh. Tantalum has 13 valence electrons.", "definitions": "A solution energy is that of putting one guest atom in the crystal, and is positive where that costs energy. The guest comes from hexagonal close-packed Zn. A removed host atom joins its own pure element (body-centred cubic Ta; face-centred cubic Al; diamond), so energies for different sites aren't for one equilibrium. A relaxation volume is by how much the defect would swell the crystal at a fixed shape (which the bulk modulus also assumes), from the cell's pressure. The strain energy is roughly what that swelling would take off the solution energy, and hasn't been taken off.", "known_errors": "These solution energies haven't been checked against measurements. In tests, a final mesh 1.6 times as dense moved 9 solution energies by 0.03 eV on average (0.9% of their size, and 0.06 eV at most). Cells of twice the size moved 15 solution energies by 0.05 eV on average (1.4% of their size, and 0.19 eV at most). VASP in our DFT code's place moved 9 solution energies by 0.01 eV on average (0.3% of their size, and 0.03 eV at most).", "host": {"name": "Ta₂AlC", "structure": "layered MAX phase", "space_group": "P6_3/mmc (194)", "r²SCAN lattice constants, Å": [3.076, 3.076, 13.93], "r²SCAN bulk modulus, GPa": 205, "supercell": "128 sites, at least 12.3 Å from their images", "formation energy, eV per atom": {"r²SCAN": -0.62, "PBEsol": -0.58, "RPBE": -0.56, "optB86b-vdW": -0.57}}, "sites": {"on the Ta site": {"solution energy, eV": {"against pure Ta": {"r²SCAN": 2.68, "PBEsol": 2.79, "RPBE": 2.61, "optB86b-vdW": 2.69}}, "agreement": "r²SCAN, PBEsol, RPBE and optB86b-vdW put it from 2.61 to 2.79 eV, a spread of 7% of r²SCAN's value.", "in r²SCAN": {"guest's nearest atoms' distances, Å": {"C": [2.33, 2.33, 2.33], "Al": [2.69, 2.69, 2.7]}, "guest's moment, μB": 0.0, "relaxation volume, Å³": -0.4, "those distances in the perfect crystal, Å": {"C": [2.18, 2.18, 2.18]}, "guest's distance from the site, Å": 0.21, "largest move of a host atom, Å": 0.05, "strain energy of the fixed cell, eV": 0.0, "atoms around the guest (x y z from it, Å)": "C 1.55 0.90 -1.48; C -1.55 0.90 -1.48; C 0.00 -1.80 -1.49; Al -1.52 -0.88 2.04; Al 1.52 -0.88 2.04; Al 0.00 1.77 2.04; Ta 1.53 2.62 -0.22; Ta -1.53 2.62 -0.22; Ta 3.04 0.01 -0.23; Ta -3.04 0.01 -0.23; Ta 1.50 -2.64 -0.23; Ta -1.50 -2.64 -0.23; Ta 1.52 -0.87 -2.71; Ta -1.52 -0.87 -2.71; Ta 0.00 1.76 -2.71"}}, "on the Al site": {"solution energy, eV": {"against pure Al": {"r²SCAN": 0.5, "PBEsol": 0.48, "RPBE": 0.46, "optB86b-vdW": 0.48}}, "agreement": "r²SCAN, PBEsol, RPBE and optB86b-vdW put it from 0.46 to 0.50 eV, a spread of 8% of r²SCAN's value.", "in r²SCAN": {"guest's nearest atoms' distances, Å": {"Ta": [2.85, 2.85, 2.85, 2.85, 2.86, 2.86], "Al": [3.04, 3.05, 3.05, 3.05, 3.05, 3.05]}, "guest's moment, μB": 0.0, "relaxation volume, Å³": -0.2, "those distances in the perfect crystal, Å": {"Ta": [2.85, 2.85, 2.85, 2.85, 2.85, 2.85], "Al": [3.08, 3.08, 3.08, 3.08, 3.08, 3.08]}, "guest's distance from the site, Å": 0.01, "largest move of a host atom, Å": 0.03, "strain energy of the fixed cell, eV": 0.0, "atoms around the guest (x y z from it, Å)": "Ta -1.54 0.87 -2.23; Ta 1.54 0.87 2.23; Ta -1.54 0.87 2.23; Ta 1.54 0.87 -2.23; Ta 0.00 -1.79 -2.23; Ta 0.00 -1.79 2.23; Al -1.53 2.63 0.00; Al 1.53 2.63 0.00; Al -3.05 0.00 0.00; Al 3.05 0.00 0.00; Al 1.52 -2.65 0.00; Al -1.52 -2.65 0.00"}}, "on the C site": {"solution energy, eV": {"against pure C": {"r²SCAN": 5.52, "PBEsol": 5.42, "RPBE": 5.43, "optB86b-vdW": 5.36}}, "agreement": "r²SCAN, PBEsol, RPBE and optB86b-vdW put it from 5.36 to 5.52 eV, a spread of 3% of r²SCAN's value.", "in r²SCAN": {"guest's nearest atoms' distances, Å": {"Ta": [2.36, 2.36, 2.36, 2.37, 2.37, 2.37]}, "guest's moment, μB": 0.0, "relaxation volume, Å³": 13.6, "those distances in the perfect crystal, Å": {"Ta": [2.18, 2.18, 2.18, 2.18, 2.18, 2.18]}, "guest's distance from the site, Å": 0.0, "largest move of a host atom, Å": 0.19, "strain energy of the fixed cell, eV": 0.06, "atoms around the guest (x y z from it, Å)": "Ta 0.00 -1.93 -1.37; Ta 0.00 1.93 1.37; Ta 1.68 0.97 -1.36; Ta -1.68 0.97 -1.36; Ta 1.68 -0.97 1.36; Ta -1.68 -0.97 1.36; C 1.55 2.68 0.00; C -1.55 2.68 0.00; C 1.55 -2.68 0.00; C -1.55 -2.68 0.00; C -3.10 0.00 0.00; C 3.10 0.00 0.00"}}, "added, as an interstitial": {"solution energy, eV": {"r²SCAN": 1.45, "PBEsol": 1.38, "RPBE": 1.59, "optB86b-vdW": 1.42}, "agreement": "r²SCAN, PBEsol, RPBE and optB86b-vdW put it from 1.38 to 1.59 eV, a spread of 14% of r²SCAN's value.", "in r²SCAN": {"form": "The guest lies off the sites, 1.76 Å from the nearest.", "guest's nearest atoms' distances, Å": {"Al": [2.27, 2.28, 2.28], "Ta": [2.8, 2.8, 2.8, 2.8, 2.8, 2.8]}, "guest's moment, μB": 0.0, "relaxation volume, Å³": 9.8, "atoms around the guest (x y z from it, Å)": "Al 0.00 -2.27 0.00; Al -1.95 1.18 0.00; Al 1.95 1.18 0.00; Ta -1.53 -0.88 2.17; Ta -1.53 -0.88 -2.17; Ta 1.53 -0.88 2.17; Ta 1.53 -0.88 -2.17; Ta 0.00 1.78 2.17; Ta 0.00 1.78 -2.17; C 0.00 0.02 3.45; C 0.00 0.02 -3.45", "strain energy of the fixed cell, eV": 0.03}}}, "run_times": ["r²SCAN relaxation of the perfect supercell, in our DFT code (128 atoms): 80 s on 16 vCPUs (AMD EPYC).", "r²SCAN single points at the full cutoff, on the fine mesh with a search for lower electronic states, and on the coarse mesh, in our DFT code (128 atoms): 468 s on 32 vCPUs (AMD EPYC).", "single points in PBEsol, RPBE, optB86b-vdW, in our DFT code (128 atoms): 204 s on 8 vCPUs (AMD EPYC).", "relaxations of a reference crystal or molecule in each functional, in our DFT code, 10 runs (1 to 8 atoms): 4 to 43 s each on 8 vCPUs (AMD EPYC, Intel Xeon).", "a search for single sites' forms with the learned potential PET-OMat-S 1.0, which only proposes structures, 3 runs (128 atoms): 115 to 150 s each on 4 vCPUs (AMD EPYC).", "r²SCAN relaxations of one site, in our DFT code, 3 runs (128 atoms): 92 to 136 s each on 8 vCPUs (AMD EPYC 9755).", "r²SCAN single points at the full cutoff, on the fine mesh with a search for lower electronic states, and on the coarse mesh, in our DFT code, 6 runs (128 to 129 atoms): 30 to 41 s each on one H100.", "single points in PBEsol, RPBE, optB86b-vdW, in our DFT code, 4 runs (128 to 129 atoms): 10 to 23 s each on one H100.", "a search for forms and paths with the learned potential PET-OMat-S 1.0, which only proposes structures (129 atoms): 929 s on 8 vCPUs (Intel Xeon).", "a stretch of the search for the lowest path, which is many r²SCAN relaxations and elastic bands, in our DFT code (129 atoms): 792 s on one H100."]}